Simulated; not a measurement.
{"title": "Electromigration barriers: the Lu antisite with a vacancy in Al2Lu", "crystal": {"formula": "Al2Lu", "structure": "C15", "space group": "Fd-3m (227)", "r²SCAN conventional cell's edges in Å, and its angles": [7.704, 7.704, 7.704, 90.0, 90.0, 90.0]}, "method": "Plane-wave PAW DFT in our DFT code, in a periodic cell of 96 sites, at the perfect crystal's lattice at 0 K, with no spin–orbit coupling or zero-point energy. The learned potential PET-MAD proposed the starting structures, and gives none of the values. Structures and vibrations are r²SCAN's, without spin, with 0.25 eV of Gaussian smearing and k-points about 0.24 Å⁻¹ apart. Energies are single points on an interpolated mesh that is three times as fine, extrapolated from 0.15 eV of smearing to none, each with a search for lower electronic and magnetic states at 0.41 Å⁻¹. PBEsol and RPBE take those structures, scaled to their own volumes of the crystal. The smooth cutoff's middle is 360 eV in r²SCAN and 360 eV in the others. Each energy is corrected to zero pressure, by r²SCAN's stress and bulk modulus. The vibrations of the saddle of hop 3 were run separately, in 6 minutes on an H100, and aren't among its listed runs.", "lab_check": "This method missed its lab check. The main method differed from the measured values of 12 energies of vacancies' formation and migration by 12% on average; 5 elements' activation energies of self-diffusion by 3% on average; 5 elements' diffusion coefficients at high temperatures by a factor of 6.9 on average (all too low); 7 tracers' activation energies in compounds by 27% on average (5 too high); and 4 tracers' diffusion coefficients in compounds by a factor of 110 on average (all too low). Those are in Al, Co, Cu, Mo, MoSi2, Ni2Si, Ni3Al, NiAl, TiAl and W, and we found no firm value for Ru, Rh or Ir. Only the compounds' tracers were outside our limits. Compounds were taken as exactly stoichiometric, though a slight excess of one element can move their energies by more than these misses.", "our_tests": "In r²SCAN, in five or six crystals of high symmetry, cells of over twice the size moved 24 single defects' formation energies by 2% on average (0.13 eV at most), and 10 vacancies' barriers by 2% (0.08 eV). One of those cells' 9 searches for an interstitial missed its lowest form, by 0.2 eV. Denser k-points moved such energies by under 1% on average, and prefactors by up to threefold. A second search, on another potential, repeated 20 of 20 defects' barriers, and VASP's single points differed on 13 by under 1% on average (0.04 eV at most). A search can still miss a lower form or route. ", "about": "As this defect travels it carries 2 Al atoms the other way and 1 Lu atom with it. A migration barrier is the highest saddle of the lowest route found on which the defect advances without end, over the lowest form that has the same atoms, which needn't lie on that route. How much it carries depends on its number too, so the activation energy adds its formation energy, with atoms taken from or given to the bulk. That is an effective energy at 300 °C, with the chemical potentials that the bulk's single defects set at the exact composition. Rates are from classical harmonic transition-state theory, with the forms in equilibrium with each other, and are poor for barriers under about 0.15 eV. All methods use r²SCAN's vibrations of all the free atoms, in which any mode under 1.0 THz counts as that, but for a saddle's unstable one. Diffusion is that of a walk on the listed hops. A hop with no prefactor of its own takes that of r²SCAN's limiting one, and a form with no vibrations of its own takes the entropy of r²SCAN's lowest. The walk's count of parallel paths can be threefold off. The temperatures stand for a working chip, an accelerated test and the hottest step in making its wiring, at zero pressure. The current's force isn't calculated here. Lengths are in Å, volumes in Å³, charges in e and moments in μB. Bader charges are rough, and are left out where the program found their basins unstable.", "search": {"about": "The potential tried hops of near atoms of either element into an empty site, and of two in a chain where one alone fell back. The defect had to stay within about 5 Å across, with at most three further misplaced atoms or empty sites. It sought no saddle over 7 eV. r²SCAN screened the likely hops by single points, and refined the lowest routes by climbing-image elastic bands.", "on the potential": {"forms": 13, "elastic bands": 31}, "in r²SCAN": {"single points": 11, "relaxations": 3, "elastic bands": 4}}, "effective formation energy of its lowest form, eV": {"r²SCAN": 3.0, "PBEsol": 2.75, "RPBE": 2.62, "spread": "0.38 eV, or 14% of their mean size"}, "binding energy of form 1 against its parts far apart (Al vacancy and Lu on Al's site), in eV, positive if bound": {"r²SCAN": 0.41, "PBEsol": 0.36, "RPBE": 0.3}, "supercell": [[7.7037, 7.7037, 7.7037], [-7.7037, 7.7037, 7.7037], [7.7037, -7.7037, 7.7037]], "perfect crystal, in r²SCAN": {"Al": {"mean Bader charge": -0.65, "mean Bader volume": 20.22}, "Lu": {"mean Bader charge": 1.3, "mean Bader volume": 16.65}}, "forms, with energies over each method's lowest": [{"form": 1, "energy, eV": {"r²SCAN": 0.0, "PBEsol": 0.0, "RPBE": 0.0}, "in r²SCAN": {"parts": [{"part": "Al vacancy", "neighbours": {"Lu": "1 at 2.05, 2 at 3.20, 1 at 3.23, 3 at 3.38", "Al": "2 at 2.56, 1 at 2.63, 2 at 2.80"}, "neighbours in the perfect cell": {"Al": "6 at 2.72", "Lu": "6 at 3.19"}}, {"part": "Lu on Al's site", "neighbours": {"Al": "2 at 2.75, 2 at 2.97, 1 at 3.28", "Lu": "1 at 2.98, 2 at 3.11"}}], "the parts' distances from each other, from an antisite's lattice site": [2.72], "other atoms far off any site, with that distance": [["Lu", 0.71]], "structure": {"elements, in order": "Al62Lu33", "positions": [[2.8111, 2.7841, 4.8133], [-2.8904, 10.4877, 10.5147], [8.6307, 4.8224, 8.6306], [6.642, 4.7979, 6.6419], [6.7308, 2.8952, 8.6492], [0.9455, 10.5989, 14.4344], [8.653, 0.9961, 12.5296], [6.7746, 0.9425, 10.5786], [6.7377, -0.9547, 12.5211], [8.8106, -1.0473, 10.7032], [4.8226, -2.8759, 4.8226], [2.8789, -2.8793, 2.8789], [10.5884, 2.9234, 12.5265], [-2.8808, 2.9235, 10.5884], [8.7329, -2.9032, 8.7329], [6.7786, -2.8758, 6.7786], [6.7532, -4.8174, 8.6762], [0.9726, 2.8862, 14.4568], [4.8148, 8.6649, 8.6543], [10.5711, 1.0058, 14.4708], [2.8782, 6.7677, 8.6964], [4.7624, 6.7428, 6.7083], [4.8129, 4.8079, 12.5174], [2.8937, 4.8142, 10.5993], [2.8973, 2.8916, 12.526], [4.8179, 2.8854, 10.5812], [0.9376, 0.938, 4.8211], [-0.9685, 0.9582, 2.8828], [6.7271, 6.7351, 12.5019], [0.9464, -0.9714, 2.8726], [8.6931, 4.8151, 16.3564], [6.7561, 4.816, 14.4218], [6.7714, 2.8595, 16.3317], [8.6677, 2.9009, 14.44], [4.8271, 0.962, 8.6613], [2.8782, 0.9421, 6.7484], [2.9114, -0.9629, 8.6723], [4.8309, -0.9658, 6.7515], [0.9577, 8.6656, 12.5308], [-0.9553, 8.6458, 10.5819], [-0.9521, 6.7378, 12.5345], [0.9687, 6.7408, 10.6151], [-2.8899, 4.8079, 4.8129], [2.8957, -2.8895, 10.5973], [2.8775, 10.5891, 12.5215], [-2.8813, 2.8916, 2.8973], [4.8259, 8.6998, 16.3567], [2.8749, 8.6462, 14.4782], [2.9996, 6.6564, 16.5142], [4.8175, 6.7489, 14.4414], [0.949, 4.8151, 8.6931], [-0.9855, 4.816, 6.7561], [-0.9674, 2.9009, 8.6677], [0.9244, 2.8596, 6.7714], [0.9507, 0.9613, 12.5185], [-0.9366, 1.0058, 10.5711], [6.7083, 6.7428, 20.1698], [0.9927, -0.936, 10.5819], [-2.8826, 8.6417, 8.6412], [2.8828, 0.9582, 14.4388], [-4.8311, 6.7322, 8.65], [-2.9054, 6.7351, 6.7271], [-0.0118, 0.0009, -0.0118], [1.9197, 1.8874, 1.9196], [3.8513, -0.0316, 3.8513], [5.776, 1.9017, 5.776], [3.8623, -3.8369, 7.7164], [5.8146, -1.9319, 9.6472], [7.7317, -0.0098, 7.7316], [9.6286, 1.9428, 9.6286], [11.5526, 0.2134, 11.5526], [5.7854, -5.7464, 5.7854], [0.0054, 3.8397, 3.8857], [1.7913, 5.8513, 5.9163], [0.0153, 0.0102, 7.6855], [1.9367, 1.9363, 9.6334], [3.8151, 3.8525, 7.6735], [5.7624, 5.7782, 9.6145], [3.8615, -0.002, 11.5517], [5.7796, 1.9249, 13.4668], [7.6961, 3.8599, 11.5409], [1.9319, -1.9324, 5.7722], [-3.8664, 3.8599, 7.696], [-1.9314, 5.7713, 9.6355], [-0.0181, 7.7139, 7.7189], [1.9297, 9.64, 9.6404], [0.0127, 3.8668, 11.566], [1.9436, 5.7718, 13.5182], [3.848, 7.7017, 11.5652], [-1.9405, 1.9249, 5.7795], [3.8858, 3.8397, 15.4127], [5.9163, 5.8514, 17.1986], [-0.0301, 11.5562, 11.5188], [-5.7928, 5.7782, 5.7624], [4.3309, 5.0187, 4.3308]]}}}, {"form": 2, "energy, eV": {"r²SCAN": 0.35, "PBEsol": 0.31, "RPBE": 0.24}, "in r²SCAN": {"parts": ["Al vacancy", "Lu on Al's site"], "the parts' distances from each other, from an antisite's lattice site": [4.72]}}, {"form": 3, "energy, eV": {"r²SCAN": 0.46, "PBEsol": 0.41, "RPBE": 0.34}, "in r²SCAN": {"parts": ["Al vacancy", "Lu on Al's site"], "the parts' distances from each other, from an antisite's lattice site": [5.45]}}], "hops, with energies likewise": [{"hop": 1, "from form": 1, "to form": 1, "moves": ["Lu goes 1.35 Å along about ⟨101⟩"], "saddle, eV": {"r²SCAN": 0.08, "PBEsol": 0.07, "RPBE": 0.1}}, {"hop": 2, "from form": 2, "to form": 1, "moves": ["Al goes 2.45 Å along about ⟨01-1⟩, from Al's site to Al's site"], "saddle, eV": {"r²SCAN": 0.77, "PBEsol": 0.67, "RPBE": 0.6}}, {"hop": 3, "from form": 1, "to form": 1, "moves": ["Al goes 2.87 Å along about ⟨1-10⟩, from Al's site to Al's site"], "saddle, eV": {"r²SCAN": 1.29, "PBEsol": 1.05, "RPBE": 1.03}, "r²SCAN Vineyard prefactor from form 1, THz": 2.7}, {"hop": 4, "from form": 2, "to form": 3, "moves": ["Al goes 2.62 Å along about ⟨110⟩, from Al's site to Al's site"], "saddle, eV": {"r²SCAN": 1.31, "PBEsol": 1.11, "RPBE": 1.04}, "r²SCAN Vineyard prefactor from form 1, THz": 3.2}], "directions": {"in any direction": {"the hops in one period of r²SCAN's route, each in some orientation and sense": [4, 4, 2, 3, 1, 2, 4, 4, 2, 3, 1, 2], "limiting hop": {"r²SCAN": 4, "PBEsol": 4, "RPBE": 4}, "migration barrier, eV": {"r²SCAN": 1.31, "PBEsol": 1.11, "RPBE": 1.04, "spread": "0.27 eV, or 24% of their mean size"}, "activation energy, with its formation, eV": {"r²SCAN": 4.31, "PBEsol": 3.85, "RPBE": 3.66, "spread": "0.65 eV, or 17% of their mean size"}, "r²SCAN migration volume": 7.3, "rates": {"r²SCAN unstable mode, i THz": 4.3, "r²SCAN Vineyard prefactor from form 1, in the fixed cell, THz": 3.2, "modes too soft to be harmonic, which count as 1.0 THz, with a slightly unstable one negative": [0.9], "prefactor with thermal expansion, as used, THz": 18.0, "log10 of the passages over one such saddle each way, per second, over the number of defects in the lowest form": {"100 °C": {"r²SCAN": -4.4, "PBEsol": -1.7, "RPBE": -0.8, "spread": 3.6}, "300 °C": {"r²SCAN": 1.7, "PBEsol": 3.5, "RPBE": 4.1, "spread": 2.4}, "400 °C": {"r²SCAN": 3.4, "PBEsol": 5.0, "RPBE": 5.5, "spread": 2.1}}}, "log10 of the defect's own diffusion coefficient at 300 °C, in cm²/s": {"r²SCAN": -14.1, "PBEsol": -12.3, "RPBE": -11.8}, "limiting saddle, in r²SCAN": {"moving atoms": [{"element": "Al", "off the straight line": 0.25, "neighbours": {"Al": "2 at 2.58, 1 at 3.31", "Lu": "1 at 2.81, 2 at 2.94"}}], "structure": {"elements, in order": "Al62Lu33", "positions": [[10.5347, -2.9072, 10.5284], [2.8266, 2.8409, 4.7881], [-2.9053, 10.5382, 10.5073], [8.6199, 4.7539, 8.6959], [6.7363, 4.7119, 6.8683], [0.9044, 10.5087, 14.5094], [8.6621, 0.9775, 12.5132], [6.7253, 0.9674, 10.6167], [6.7298, -0.9629, 12.5185], [8.6487, -0.9559, 10.5731], [4.8054, -2.8651, 4.8391], [2.883, -2.8914, 2.9053], [10.5909, 2.8975, 12.5204], [-2.8951, 2.8948, 10.6008], [8.6654, -2.8967, 8.6585], [6.7408, -2.8897, 6.7313], [6.7354, -4.8077, 8.6737], [0.9585, 2.8854, 14.4423], [4.8093, 8.675, 8.684], [10.5799, 0.9974, 14.4691], [2.8637, 6.7744, 8.6914], [4.8161, 6.7986, 6.8057], [4.8213, 4.816, 12.5186], [2.8775, 4.8208, 10.5993], [2.8953, 2.8882, 12.5238], [4.8197, 2.884, 10.6136], [0.9804, 0.9479, 4.8436], [-0.9668, 0.9619, 2.9074], [6.7392, 6.737, 12.5209], [0.9591, -0.9749, 2.9061], [8.7022, 4.8456, 16.3606], [6.7548, 4.8271, 14.4452], [6.7645, 2.8736, 16.3383], [8.6762, 2.9037, 14.4444], [5.7993, 1.9386, 8.4142], [2.9657, 1.0046, 6.8051], [2.9535, -0.9072, 8.6877], [4.8745, -0.8774, 6.7859], [0.9766, 8.6486, 12.4999], [-0.9373, 8.6341, 10.5378], [-0.9511, 6.7245, 12.5007], [0.963, 6.7357, 10.5872], [-2.8946, 4.8143, 4.8192], [2.8965, -2.883, 10.6012], [2.8704, 10.5962, 12.5403], [-2.8849, 2.8994, 2.9091], [4.8133, 8.6717, 16.3714], [2.8886, 8.6577, 14.44], [2.8828, 6.7466, 16.3477], [4.8258, 6.7468, 14.4454], [0.9416, 4.8252, 8.6714], [-0.9763, 4.812, 6.7444], [-0.9659, 2.8921, 8.6723], [0.9421, 2.8751, 6.7556], [0.9717, 0.9681, 12.5185], [-0.9394, 0.9867, 10.5858], [6.8134, 6.7902, 20.263], [0.9971, -0.9369, 10.5849], [-2.8934, 8.6493, 8.6519], [2.8822, 0.9493, 14.4445], [-4.8398, 6.7043, 8.6636], [-2.9073, 6.72, 6.74], [0.0036, -0.0015, 0.0358], [1.8993, 1.8974, 1.9], [3.8429, -0.0182, 3.8505], [5.8052, 1.8652, 5.6064], [3.8676, -3.823, 7.715], [5.7934, -1.9322, 9.6414], [7.7781, -0.0841, 7.6505], [9.6347, 1.9104, 9.6415], [11.5364, 0.0486, 11.5334], [5.7741, -5.7719, 5.7883], [-0.0063, 3.8454, 3.8557], [1.8668, 5.8232, 5.7866], [0.0174, 0.0094, 7.7099], [1.926, 1.9509, 9.6432], [3.7369, 3.917, 7.714], [5.7529, 5.7869, 9.6572], [3.8444, -0.0116, 11.6033], [5.775, 1.9264, 13.482], [7.7098, 3.8658, 11.6001], [1.9384, -1.9181, 5.7874], [-3.87, 3.838, 7.7149], [-1.9361, 5.7666, 9.6238], [-0.0115, 7.7058, 7.6918], [1.9365, 9.6422, 9.6277], [-0.0087, 3.8523, 11.5605], [1.9472, 5.7537, 13.4609], [3.8552, 7.7131, 11.5637], [-1.9292, 1.9251, 5.788], [3.8609, 3.8463, 15.3997], [5.814, 5.809, 17.2812], [0.0565, 11.5327, 11.5193], [-5.7938, 5.7577, 5.7913], [4.8261, 4.8224, 4.8096]]}}}}, "for reference, copper's vacancy, calculated alike": {"migration barrier, eV": {"r²SCAN": 0.81, "PBEsol": 0.82, "RPBE": 0.69}, "activation energy, with its formation, eV": {"r²SCAN": 1.96, "PBEsol": 2.07, "RPBE": 1.68}}, "run_times": ["r²SCAN relaxation of the crystal, and its stresses in each functional, in our DFT code (6 atoms): 44 s on 16 vCPUs (AMD EPYC).", "r²SCAN relaxation in our DFT code (96 atoms): 16 s on 16 vCPUs (AMD EPYC).", "r²SCAN single point, with a search for lower electronic states, in our DFT code (96 atoms): 212 s on 16 vCPUs (AMD EPYC).", "PBEsol single point, with a search for lower electronic states, in our DFT code, 8 runs (95 to 96 atoms): 10 to 16 s each on one H200.", "RPBE single point, with a search for lower electronic states, in our DFT code, 8 runs (95 to 96 atoms): 11 to 17 s each on one H200.", "r²SCAN vibrations in our DFT code, 4 runs (95 to 96 atoms): 10 to 488 s each on one H200.", "search for forms and paths on a learned potential (95 atoms): 315 s on 16 vCPUs (AMD EPYC).", "r²SCAN single points on proposed structures in our DFT code, 2 runs (95 atoms): 14 to 16 s each on one H200.", "r²SCAN relaxation in our DFT code, 3 runs (95 atoms): 8 s each on one H200.", "r²SCAN climbing-image elastic band in our DFT code, 4 runs (95 atoms): 16 to 23 s each on one H200.", "r²SCAN single point, with a search for lower electronic states, in our DFT code, 7 runs (95 atoms): 13 to 18 s each on one H200."]}